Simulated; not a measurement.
{"property": "nucleation of a metal on a surface: a small cluster, flat against heaped", "metal": "Rh", "atoms": 2, "substrate": "bare TiN(100)", "series": ["Rh clusters on bare TiN(100), by the number of atoms", "Clusters of 2 atoms on bare TiN(100), by the metal", "Clusters of 2 Rh atoms, by the substrate"], "slab": "The slab was cut from the bulk crystal, with 4 atomic layers. The lowest 2 are held at the bulk's places. Its cell has 104 atoms. ", "method": "Plane-wave PAW DFT, with a dipole correction, a 3×3 k-mesh and 0.15 eV of Gaussian smearing, from which the energies are extrapolated to none. r²SCAN+rVV10 (cutoff 510 eV) chose the structures. RPBE (510 eV) and PBEsol (510 eV) relaxed those again wherever they give a value, with no wider search. All are on r²SCAN+rVV10's lattice. In the DFT code each final energy had a search for lower electronic states with collinear spins, which doesn't try every magnetic order. There is no spin–orbit, zero-point or thermal term, and no vibrations were calculated. The free atom is in each method's lowest state, which needn't be the real atom's.", "search": "The learned potentials PET-MAD-S v1.6.0 and PET-OMat-S v1.0.0 (with D3) and a third one relaxed 350 random, grown and altered starts, and any that split or came within 4.3 Å of its periodic image was dropped. r²SCAN+rVV10 at 450 eV on a 2×2 k-mesh shifted off Γ began to relax 11 of their low structures, and went on with 4, of which 3 had the full settings. A potential also chose some of the relaxations' steps, but every structure here ends on DFT's own forces (at most 0.06 eV/Å, or 0.08 in the other relaxed methods).", "definitions": "A cluster is heaped if an atom sits on top of others, or stands over 1.2 Å above one and clearly further from the slab, so an upright one counts. Any other is called flat, and can be tilted, puckered or even three-dimensional. Either may be a saddle. One under which a bond of the slab has parted counts apart, as reacted. Reactions, alloying and defects weren't searched for. But for their difference, the energies are of the lower of flat and heaped, and a positive binding is a gain.", "known_errors": "This method missed our own marks against measurements. In r²SCAN+rVV10, dimers' binding on metals had a median error of 47% (0.09 eV; always guessing the measured median gives 34%), too strong in 6 of 14, with the right sign in 10 of 11 changes over 0.1 eV. Lone atoms' binding, nearly all on metals, had a median error of 26% (0.53 eV; always guessing the measured median gives 15%), too strong in 21 of 26, with the right sign in 48 of 62 changes over 0.1 eV. Whether the flat cluster of six is the lower gave the observed wetting in 50 of 59 pairs, and wrongly said 'wets' in 9 and 'does not wet' in 0, while guessing that metals alone are wetted gets 50. No nitride, silica or passivated face was among these. A search of twice the effort from another seed, on 25 random pairs of this sort, ended over 0.1 eV lower for 8 of 129 structures and as much higher for 1 (by at most 1.2 eV, or 11% of that one's binding against free atoms). It found 6 forms that the first hadn't, and missed 3. With a denser mesh (and a metal one layer thicker) or a wider sheet, the binding per atom of 12 clusters of four against free atoms moved by at most 0.09 eV (2%). Heaped less flat moved by at most 0.11 eV (10% of its mean size), but for one case whose new search missed the lowest heap, by 2.0 eV.", "energies_eV": {"heaped less flat, for the whole cluster (positive if flat is lower)": {"r²SCAN+rVV10": 1.85, "RPBE": 1.36, "PBEsol": 2.13}, "binding per atom, against lone adatoms": {"r²SCAN+rVV10": 0.33, "RPBE": 0.25, "PBEsol": 0.37}, "binding of the last atom, against a lone adatom": {"r²SCAN+rVV10": 0.65, "RPBE": 0.51, "PBEsol": 0.73}, "energy per atom over the bulk metal": {"r²SCAN+rVV10": 1.69, "RPBE": 1.51, "PBEsol": 1.78}, "binding per atom, against free atoms": {"r²SCAN+rVV10": 4.09, "RPBE": 3.48, "PBEsol": 4.89}}, "agreement_on_the_sign": {"heaped less flat, for the whole cluster (positive if flat is lower)": "all 3 methods agree", "binding per atom, against lone adatoms": "all 3 methods agree"}, "structures_in_r²SCAN+rVV10": {"surface_cell_ang": [[10.77, 0.0], [0.0, 10.77]], "flat": {"shape": "a line", "raised_atoms": 0, "distances_between_neighbours_ang": [2.63], "each_atom's_nearest_in_the_slab_ang": ["N 1.92", "N 1.92"], "heights_over_the_clean_slab's_highest_atom_but_H_ang": [1.74, 1.74], "largest_move_of_a_slab_atom_but_H_ang": 0.18, "bader_charge_e": -0.86, "atoms'_Hirshfeld_moments_muB": [0.2, 0.2], "moment_of_the_cell_muB": 0.6, "work_function_eV": 3.39, "binding_within_the_cluster_lifted_off_and_frozen_eV": 1.96, "binding_of_that_frozen_cluster_to_the_slab_eV": 6.22, "distance_to_its_periodic_image_ang": 8.7, "atoms_from_its_middle_ang": ["Rh -0.74 -1.09 0.00", "Rh 0.74 1.09 0.00"], "nearest_slab_atoms_ang": ["N 0.85 1.27 -1.91", "N -0.86 -1.29 -1.91", "Ti -1.30 0.86 -1.73", "Ti 1.29 -0.87 -1.73", "Ti 2.93 1.67 -1.84", "Ti 0.42 3.34 -1.84", "Ti -2.93 -1.69 -1.84", "Ti -0.43 -3.36 -1.84"]}, "heaped": {"shape": "a line", "raised_atoms": 1, "distances_between_neighbours_ang": [2.37], "each_atom's_nearest_in_the_slab_ang": ["N 1.97", "N 4.33"], "heights_over_the_clean_slab's_highest_atom_but_H_ang": [1.73, 4.06], "largest_move_of_a_slab_atom_but_H_ang": 0.23, "bader_charge_e": -0.65, "atoms'_Hirshfeld_moments_muB": [0.2, 2.0], "moment_of_the_cell_muB": 2.0, "work_function_eV": 3.44, "binding_within_the_cluster_lifted_off_and_frozen_eV": 2.34, "binding_of_that_frozen_cluster_to_the_slab_eV": 4.0, "distance_to_its_periodic_image_ang": 10.7, "atoms_from_its_middle_ang": ["Rh -0.16 0.13 -1.17", "Rh 0.16 -0.13 1.17"], "nearest_slab_atoms_ang": ["N -0.27 0.21 -3.13", "Ti 0.16 -1.88 -2.96", "Ti 1.82 0.62 -2.95", "Ti -2.34 -0.21 -2.98", "Ti -0.68 2.29 -2.98", "N 2.25 -1.47 -2.93"]}}, "lone_adatom": {"binding_against_the_free_atom_eV": {"r²SCAN+rVV10": 3.77, "RPBE": 3.22, "PBEsol": 4.53}, "in_r²SCAN+rVV10": {"each_atom's_nearest_in_the_slab_ang": ["N 1.91"], "heights_over_the_clean_slab's_highest_atom_but_H_ang": [1.73], "largest_move_of_a_slab_atom_but_H_ang": 0.18, "bader_charge_e": -0.45, "atoms'_Hirshfeld_moments_muB": [0.0], "moment_of_the_cell_muB": 0.0, "work_function_eV": 2.91}}, "free_atom's_unpaired_electrons": {"r²SCAN+rVV10": 3.0, "RPBE": 3.0, "PBEsol": 3.0}, "bulk_metal_cohesive_energy_eV": {"r²SCAN+rVV10": 5.79, "RPBE": 4.99, "PBEsol": 6.67}, "clean_slab_in_r²SCAN+rVV10": {"work_function_eV": 2.77}, "run_times": ["relaxations with a learned potential, and not DFT, 4 runs (105 to 106 atoms): 1 to 12 s each on one shared H100.", "search for a cluster's structures on the learned potential PET-MAD-S v1.6.0, 2 runs (105 to 106 atoms): 181 to 423 s each on 8 vCPUs (AMD EPYC, Intel Xeon).", "search for a cluster's structures on the learned potential PET-OMat-S v1.0.0, 2 runs (105 to 106 atoms): 150 to 439 s each on 8 vCPUs (AMD EPYC).", "r²SCAN+rVV10 points of a first look at a cluster, in the DFT code, 3 runs (105 to 106 atoms): 112 to 354 s each on 16 vCPUs (AMD EPYC).", "r²SCAN+rVV10 points of a first look at a cluster (first steps chosen on PET-MAD-S v1.6.0, corrected to them), in the DFT code, 2 runs (105 to 106 atoms): 201 to 202 s each on 16 vCPUs (AMD EPYC).", "r²SCAN+rVV10 points of a first look at a cluster (first steps chosen on PET-OMat-S v1.0.0, corrected to them), in the DFT code, 10 runs (105 to 106 atoms): 204 to 641 s each on 16 vCPUs (AMD EPYC).", "r²SCAN+rVV10 points that relax a cluster (first steps chosen on PET-OMat-S v1.0.0, corrected to them), in the DFT code, 3 runs (106 atoms): 1,065 to 1,401 s each on 16 vCPUs (AMD EPYC, Intel Xeon).", "r²SCAN+rVV10 points that relax a cluster, with the search for lower states (first steps chosen on PET-MAD-S v1.6.0, corrected to them), in the DFT code (106 atoms): 1,756 s on 32 vCPUs (AMD EPYC).", "r²SCAN+rVV10 points that relax a cluster, with the search for lower states (first steps chosen on PET-OMat-S v1.0.0, corrected to them), in the DFT code, 4 runs (105 to 106 atoms): 501 to 1,537 s each on 32 vCPUs (AMD EPYC).", "RPBE points that relax a cluster, with the search for lower states (first steps chosen on PET-MAD-S v1.6.0, corrected to them), in the DFT code (106 atoms): 462 s on 32 vCPUs (AMD EPYC).", "PBEsol points that relax a cluster, with the search for lower states (first steps chosen on PET-MAD-S v1.6.0, corrected to them), in the DFT code (106 atoms): 355 s on 32 vCPUs (AMD EPYC).", "r²SCAN+rVV10 single points of a cluster lifted off its slab, with the search for lower states, in the DFT code, 2 runs (2 atoms): 265 to 523 s each on 8 vCPUs (AMD EPYC).", "RPBE points that relax a cluster, with the search for lower states (first steps chosen on PET-OMat-S v1.0.0, corrected to them), in the DFT code, 2 runs (105 to 106 atoms): 290 to 562 s each on 32 vCPUs (AMD EPYC).", "PBEsol points that relax a cluster, with the search for lower states (first steps chosen on PET-OMat-S v1.0.0, corrected to them), in the DFT code, 2 runs (105 to 106 atoms): 314 to 1,550 s each on 32 vCPUs (AMD EPYC, Intel Xeon).", "r²SCAN+rVV10 relaxation of a clean slab (104 atoms): 848 s on 16 vCPUs (AMD EPYC).", "test of whether clusters break a slab's bonds, on the learned potential PET-MAD-S v1.6.0 (108 atoms): 223 s on 4 vCPUs (AMD EPYC).", "test of whether clusters break a slab's bonds, on the learned potential PET-OMat-S v1.0.0 (108 atoms): 143 s on 4 vCPUs (AMD EPYC).", "drawing of a cluster's random starts, 14 runs (105 to 110 atoms): 1 to 2 s each on 4 vCPUs (AMD EPYC).", "r²SCAN+rVV10 points that relax a cluster (first steps chosen on PET-OMat-S v1.0.0, corrected to them), in the DFT code (105 atoms): 683 s on 8 vCPUs (AMD EPYC).", "RPBE relaxation of a clean slab, 2 runs (104 atoms): 47 to 375 s each on 16 vCPUs (AMD EPYC).", "PBEsol relaxation of a clean slab, 2 runs (104 atoms): 39 to 333 s each on 16 vCPUs (AMD EPYC).", "r²SCAN+rVV10 single point of a clean slab, with the search for lower states, in the DFT code (104 atoms): 805 s on 16 vCPUs (AMD EPYC).", "r²SCAN+rVV10 states of a free atom in the DFT code (1 atoms): 51 s on 8 vCPUs (AMD EPYC).", "r²SCAN+rVV10 relaxation of a bulk metal in the DFT code (1 atoms): 11 s on 8 vCPUs (AMD EPYC).", "RPBE single point of a clean slab, with the search for lower states, in the DFT code (104 atoms): 346 s on 16 vCPUs (AMD EPYC).", "RPBE states of a free atom in the DFT code (1 atoms): 24 s on 8 vCPUs (AMD EPYC).", "RPBE relaxation of a bulk metal in the DFT code (1 atoms): 8 s on 8 vCPUs (AMD EPYC).", "PBEsol single point of a clean slab, with the search for lower states, in the DFT code (104 atoms): 349 s on 16 vCPUs (AMD EPYC).", "PBEsol states of a free atom in the DFT code (1 atoms): 18 s on 8 vCPUs (AMD EPYC).", "PBEsol relaxation of a bulk metal in the DFT code (1 atoms): 8 s on 8 vCPUs (AMD EPYC)."]}